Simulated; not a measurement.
{"property": "local vibrational modes of a defect", "host": "α-quartz SiO₂", "formula": "SiO2", "defect": "Ge on a site of Si paired with an interstitial O", "symbol": "Ge_Si–O_i", "charge": "-1", "space_group_of_the_host": "P3_221", "series": ["Local modes of an interstitial O paired with another defect, in α-quartz SiO₂", "Local modes of Ge_Si–O_i in α-quartz SiO₂, by charge", "Local modes of Ge_Si–O_i(-1) across hosts"], "method": "Every value is calculated by DFT, and not measured, in the plane-wave PAW program VASP 6.6.1, and is in the meta-GGA r²SCAN unless it's under another method's name. The cell has 72 sites, on the lattice of r²SCAN in our DFT code, with one mean-value k-point, a cutoff of 500 eV and the PAW files Ge_d, O_GW_new and Si. Its charge has a uniform background, and its forces no correction for that. Each run began with a rough one in PBEsol, from neutral atoms, whose mismatch in charge can set off a BRMIX warning there. The form and spin that it starts from were the lowest at this charge in HSE06, in a search of many sites, shapes and spins in our DFT code, on an earlier build, in which this charge is stable for some Fermi levels. That leaves out states whose carrier spreads into the host's bands. Such a search misses a lower form in about 4% of cases. r²SCAN relaxed that start, and moved the light atom (O#1) by ±0.02 Å along three axes. The other force constants began as the perfect supercell's in r²SCAN, with guessed springs for new bonds. Those that a local mode needs were then calculated, by further moves along it, until at least 95% of it lay along calculated moves. That analysis is by our own code. To compare methods, the screened hybrid HSE06 and the GGAs PBEsol and RPBE were each set to relax the defect in that cell, and to move one light atom there along its stiffest axis. All keep that one lattice. Each method's own would change its values. There is no dispersion term, spin–orbit coupling, temperature or zero-point expansion of the lattice.", "lab_check": "For modes of heavier atoms, r²SCAN passed a check against 45 measured lines in semiconductors, with none in an oxide. It found no mode for one. Its harmonic values of the rest were 2.0% off on average and 9% at worst, and its changes between defects in one host were 8% off, with the right sign in 269 of the 270 that were over 3%. HSE06 was about 2% off, and PBEsol and RPBE 3 to 4% too low. Over both H and heavier atoms, 45 isotope shifts were 4.6% off. Most of the measured lines were read in abstracts, reviews and tables, and no mode in a gap of the host's bands was among them.", "known_error": "In 95 defects in oxides, nitrides and other crystals with wide gaps, a cell of about twice this size changed local modes by 0.5% on average and 2.6% at most, but for one that relaxed otherwise. A 2×2×2 k-mesh changed those of about 120 defects by 0.2% on average and 3% at most. Harder PAW files at 950 eV changed 115 defects' modes by 0.5% on average and 7% at most. Moving every atom changed three defects' by at most 0.2%. A mode near a band's edge can count as local in one cell and not in another, and one can be missed if it's weakly localised, above all in a gap, or if it lies mostly on a displaced neighbour. Under 1,000 cm⁻¹ HSE06's values, which come from its forces, are now and then rough. ", "definitions": "A local mode here lies outside the perfect crystal's phonon bands (over 1% above their top, or in a gap and 2.5% clear of them), and has at least 30% of its kinetic energy on the light atoms and their neighbours. The defect's other atoms may have modes of their own, which are given apart, and only where they were calculated and lie over 2% above the bands. The point group is that of the atoms within about 3 Å of the defect, to 0.05 Å. Modes that it makes degenerate are given as one, at their mean, since the cell's shape and its k-points can split them, and can lower the point group too. Wavenumbers are harmonic unless they're called anharmonic, and are for each element's commonest isotope. Whether a mode shows in infrared absorption or Raman scattering isn't calculated. A light atom's force constants and own wavenumbers are with every other atom held, along its three principal axes, and aren't lines of a spectrum. Its quartiles are those of the wavenumbers among which its kinetic energy along that axis is shared once all atoms move. Inside the host's bands these are rough, since they rest mostly on the perfect crystal's force constants, and are no sharp lines. A small v is a vacancy.", "structure_in_r²SCAN": {"shape": "One O lies between the sites, with 1 Si at 1.71 Å, 1 Ge at 1.91 Å and 1 O at 2.05 Å. One O lies between the sites, with 1 Si at 1.80 Å, 1 Ge at 1.83 Å and 1 O at 2.05 Å. One Ge lies on a 4-fold site of Si, with 5 O at 1.77 to 1.91 Å. A 2-fold site of O is empty, 1.01 Å from the O, 1.06 Å from the O and 1.44 Å from the Ge.", "point_group": "C1", "atoms_Å": {"O#1": "0.000 0.000 0.000", "Si#2": "0.074 0.623 -1.685", "Ge#3": "1.337 -1.242 0.090", "O#4": "1.635 0.108 -1.231"}, "largest_force_left_eV/Å": 0.007}, "electrons_in_r²SCAN": {"net_spin_μB": 1, "moments_in_the_atoms'_spheres_μB": {"O#1": 0.44, "O#4": 0.48}, "least_gap_within_one_spin_at_the_k_point_eV": 2.52, "energies_of_other_net_spins_above_it_unrelaxed_eV": {"3 μB": 6.32}}, "top_of_the_host's_phonon_bands_in_r²SCAN": "1226 cm⁻¹, from the force constants of a perfect cell of 144 sites. Those lack the long-range field of the longest longitudinal optical waves, which may lie higher, or in a gap. Without that field a gap among the optical bands can also close, and a mode in it then isn't listed.", "local_modes": "In r²SCAN none was found about O#1, whose motion is shared among the host's own modes, or only weakly localised.", "light_atoms_in_r²SCAN": [{"atom": "O#1", "neighbours_Å": {"Si#2": 1.798, "Ge#3": 1.828, "O#4": 2.05}, "principal_axes": [{"axis": "0.80 -0.60 0.00", "force_constant_eV/Å²": 21.5, "own_wavenumber_cm⁻¹": 604, "quartiles_cm⁻¹": [470, 600, 730]}, {"axis": "0.28 0.38 -0.88", "force_constant_eV/Å²": 19.3, "own_wavenumber_cm⁻¹": 573, "quartiles_cm⁻¹": [430, 550, 650]}, {"axis": "-0.53 -0.71 -0.47", "force_constant_eV/Å²": 4.62, "own_wavenumber_cm⁻¹": 280, "quartiles_cm⁻¹": [0, 260, 370]}]}], "own_wavenumber_of_O#1_along_its_stiffest_axis": {"by_method_cm⁻¹": {"r²SCAN": 604, "HSE06": 615, "PBEsol": 575, "RPBE": 564}, "methods'_range_as_%_of_their_mean": 8.6}, "bonds_by_method_Å": {"O#1–Si#2": {"r²SCAN": 1.798, "HSE06": 1.785, "PBEsol": 1.802, "RPBE": 1.812}}, "host_crystal": {"primitive_cell_Å": ["4.9192 0.0000 0.0000", "-2.4596 4.2602 0.0000", "0.0000 0.0000 5.4160"], "supercell_matrices": {"72 sites": [[-1, -2, -1], [1, 2, -1], [2, 0, -1]]}}, "run_times": ["r²SCAN relaxation, force constants and local modes, in VASP, in the small cell (73 atoms): 2,583 s on 16 vCPUs (Intel Xeon).", "HSE06 relaxation and displacements, in VASP, in the small cell (73 atoms): 4,949 s on 32 vCPUs (AMD EPYC).", "PBEsol relaxation and displacements, in VASP, in the small cell (73 atoms): 1,000 s on 16 vCPUs (Intel Xeon).", "RPBE relaxation and displacements, in VASP, in the small cell (73 atoms): 790 s on 16 vCPUs (AMD EPYC).", "r²SCAN single point at another spin, in VASP, in the small cell (73 atoms): 136 s on 16 vCPUs (Intel Xeon)."]}